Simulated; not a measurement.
{"material": "F-43m ZnS(110) on I4₁/amd HfSiO₄(101)", "family": "junctions of semiconductors and insulators", "design": {"substrate": "HfSiO4", "film": "ZnS", "fit": 1}, "method": "One abrupt interface between two stoichiometric slabs in vacuum, at 0 K, with the film strained to the substrate. Indices are on the axes of each space group's standard setting. Each crystal was relaxed beforehand in r²SCAN+rVV10 in VASP. The learned potential PET-MAD ranked its faces and endings, and with D3 chose the arrangement, and but for magnetic metals and some other magnets set the film's thinning and inner displacements and each slab's far face, which DFT holds as they are. r²SCAN+rVV10 in our DFT code (PAW, 480 eV, dipole correction) relaxed up to 6 Å on each side of the interface, and the same atoms of each slab alone, for up to three pairs of endings. The values are those of the pair with the highest work of separation less the cost of its two cuts, which is the potential's less what the bare slabs gain in DFT. Band edges are those of the unstrained bulk crystals in HSE06, plus any spin–orbit shift from r²SCAN in VASP, lined up by the atoms' potentials in each slab's middle, and followed to the interface along any field there.", "check_against_measurements": {"summary": "The valence offsets were compared with published measurements on 103 pairs, whatever face was measured, and the conduction offsets on 40, many of them derived from measured gaps. They were 0.91 and 0.93 eV off (root mean square). Half of the valence offsets were within 0.38 eV, but 19 missed by over 1 eV, and the worst by 3.9 eV. Sorted afterwards, those with a face that is said to be made neutral by a partly filled plane, or with a warning of a field, did no better than predicting no change, and those with a gap of over 6 eV were about 1.2 eV off. The work and the dipole are unchecked. About a fifth of the library was added after this comparison: most of its magnets, ordered alloys and semimetals, every crystal of over 24 atoms, and those with Pr, Nd or a noble gas.", "properties": {"valence offset": {"bar": "missed, with a mean error in a change of 0.92 eV, against a bar of 0.35 and 1.76 for predicting no change", "least_change_taken_as_resolved": "0.95 eV"}, "conduction offset": {"bar": "missed, with a mean error in a change of 0.70 eV, against a bar of 0.35 and 1.42 for predicting no change", "least_change_taken_as_resolved": "0.95 eV"}}}, "known_limit": "Our DFT code often warns that a k-mesh, which is shifted off Γ, lacks the crystal's symmetry. For 107 bulk crystals with that warning, the HSE06 gaps were within 0.1 eV of VASP's. Its effect on the slabs is untested.", "warnings": ["Nothing tests how far the two crystals would react in time, or whether this interface could be grown. Other faces, endings or oxygen contents can give very different values."], "substrate": {"formula": "HfSiO4", "space_group": "I4_1/amd", "lattice_lengths_A": [6.557, 6.557, 5.963], "face": "(101)", "cells_in_the_ending": 1, "outer_planes_before_relaxing": "Hf, O₃ at 0.4 Å, SiO at 1.1 Å, SiO at 2.2 Å", "on_the_relaxed_bare_face": "each element's outermost atom lies at a depth of 0.0 Å for O, 0.2 Å for Hf and 0.8 Å for Si", "hse06_gap_eV": 7.29, "r2scan_rvv10_gap_without_spin_orbit_coupling_eV": 6.06, "spin_orbit_coupling_included": true, "bare_ionisation_energy_eV": 7.26, "bare_electron_affinity_eV": -0.03}, "film": {"formula": "ZnS", "space_group": "F-43m", "lattice_lengths_A": [5.37, 5.37, 5.37], "face": "(110)", "cells_in_the_ending": 1, "outer_planes_before_relaxing": "ZnS, ZnS at 1.9 Å", "on_the_relaxed_bare_face": "each element's outermost atom lies at a depth of 0.0 Å for S and 0.6 Å for Zn", "note": "The lattice lengths are the unstrained crystal's, and the bare levels the strained film's.", "hse06_gap_eV": 3.4, "r2scan_rvv10_gap_without_spin_orbit_coupling_eV": 2.7, "spin_orbit_coupling_included": true, "bare_ionisation_energy_eV": 6.78, "bare_electron_affinity_eV": 3.37}, "fit": "3 cells of ZnS(110) on 2 of HfSiO₄(101), with [1-1-2] along [010], in 58.1 Å² and 180 atoms; the film is strained by −0.3% and −4.7% in the plane and +2.0% along its normal", "values": {"valence_offset_eV": 2.21, "conduction_offset_eV": -1.67, "work_of_separation_J_per_m2": 0.98, "shortest_distance_across_A": 2.02, "interface_dipole_eV": 1.73, "alignment": "straddling (type I), with the lower conduction edge in ZnS and the higher valence edge in ZnS"}, "standard_errors": {}, "definitions": {"valence_offset_eV": "The film's valence edge less the substrate's.", "conduction_offset_eV": "The film's conduction edge less the substrate's.", "work_of_separation_J_per_m2": "The energy to part the interface into two relaxed slabs, with the film still strained.", "shortest_distance_across_A": "The shortest distance between an atom of the substrate and one of the film.", "interface_dipole_eV": "How far joining raises the film's levels against the substrate's, from where a common vacuum level puts them."}, "search": ["the learned potential PET-MAD, with D3's dispersion, relaxed 32 placings, and has a work of separation of 0.99 J/m² for this one", "HfSiO₄ ends, before relaxing and in one cell of its face, in Hf, O₃ at 0.4 Å, SiO at 1.1 Å, SiO at 2.2 Å", "ZnS ends, before relaxing and in one cell of its face, in ZnS, ZnS at 1.9 Å"], "other_endings": [], "bonding": "shortest distance across 2.02 Å (Zn–O, the film's atom first); contacts within 1.17 times their covalent radii and 0.7 Å of both atoms' shortest: Zn–O 5.2 per nm² at 2.02–2.18 Å, S–Hf 5.2 per nm² at 2.49–3.04 Å", "structure": {"cell_A": [[-3.9, 5.271, 0.0], [-7.125, -5.271, 0.0], [0.0, 0.0, 53.76]], "symbols": "Hf O O O O Si Si O O O O Hf Hf O O O O Si Si O O O O Hf Hf O O O O Si Si O O O O Hf Hf O O O O Si Si O O O O Hf Hf O O O O Si Si O O O O Hf Hf O O O O Si Si O O O O Hf Hf O O O O Si Si O O O O Hf Hf O O O O Si Si O O O O Hf Hf O O O O Si Si O O O O Hf Hf O O O O Si Si O O O O Hf Zn S Zn S Zn S Zn S Zn S Zn S Zn S Zn S Zn S Zn S Zn S Zn S Zn S Zn S Zn S Zn S Zn S Zn S Zn S Zn S Zn S Zn S Zn S Zn S Zn S Zn S Zn S Zn S Zn S Zn S", "substrate_atoms": 120, "positions_from_the_learned_potential_A": [[-8.14, -1.94, 6.9], [-9.51, -0.5, 6.73], [-7.16, -3.67, 6.73], [-2.64, 2.13, 7.19], [-6.58, -0.79, 7.55], [-5.23, 0.2, 7.47], [-2.56, 2.19, 8.77], [-8.35, -2.1, 8.91], [-5.11, 0.3, 9.15], [-3.82, 2.77, 9.58], [-2.38, 0.81, 9.58], [-6.82, -0.97, 9.86], [-4.12, 1.03, 10.94], [-7.16, -2.73, 11.29], [-8.61, -0.78, 11.29], [-5.86, -0.26, 11.55], [-2.65, 2.11, 12.04], [-8.47, -2.19, 12.06], [-5.72, -0.15, 13.16], [-4.41, 0.81, 13.18], [-8.34, -2.09, 13.67], [-1.51, 0.39, 13.96], [-3.97, 3.71, 13.96], [-2.96, 1.89, 14.27], [-7.33, -1.35, 15.37], [-3.27, 0.15, 15.67], [-4.71, 2.1, 15.67], [-1.96, 2.63, 15.96], [-5.88, -0.27, 16.45], [-4.58, 0.69, 16.47], [-8.94, -2.54, 17.57], [-7.64, -1.57, 17.59], [-4.44, 0.8, 18.08], [-3.12, 3.28, 18.37], [-1.68, 1.33, 18.37], [-6.19, -0.5, 18.68], [-3.43, 1.54, 19.78], [-6.5, -2.24, 20.09], [-7.94, -0.29, 20.09], [-5.18, 0.24, 20.37], [-1.98, 2.61, 20.86], [-7.8, -1.69, 20.88], [-5.04, 0.35, 21.99], [-3.74, 1.31, 22.0], [-7.67, -1.59, 22.5], [-0.85, 0.88, 22.76], [-3.3, 4.2, 22.76], [-2.29, 2.39, 23.08], [-6.67, -0.87, 24.18], [-2.57, 0.67, 24.51], [-4.07, 2.59, 24.45], [-8.4, -2.15, 24.85], [-5.15, 0.18, 25.22], [-3.88, 1.21, 25.27], [-8.28, -2.05, 26.48], [-6.96, -1.08, 26.49], [-3.81, 1.37, 26.86], [-9.58, -1.43, 27.21], [-8.17, -3.44, 27.31], [-5.48, 0.09, 27.33], [-6.52, 3.33, 6.9], [-3.99, -0.5, 6.73], [-5.54, 1.6, 6.73], [-8.15, 2.13, 7.19], [-1.06, -0.79, 7.55], [-10.75, 0.2, 7.47], [-4.17, -3.08, 8.77], [-2.84, -2.1, 8.91], [-6.72, -4.97, 9.15], [-5.44, -2.5, 9.58], [-7.89, 0.81, 9.58], [-1.31, -0.97, 9.86], [-5.74, -4.24, 10.94], [-5.55, 2.54, 11.29], [-3.1, -0.78, 11.29], [-0.35, -0.26, 11.55], [-8.17, 2.11, 12.04], [-2.96, -2.19, 12.06], [-4.11, 5.12, 13.16], [-6.03, -4.46, 13.18], [-2.82, -2.09, 13.67], [-7.02, 0.39, 13.96], [-5.58, -1.56, 13.96], [-4.58, -3.38, 14.27], [-1.82, -1.35, 15.37], [-8.78, 0.15, 15.67], [-6.33, -3.17, 15.67], [-3.57, -2.64, 15.96], [-4.27, 5.0, 16.45], [-6.19, -4.58, 16.47], [-3.43, -2.54, 17.57], [-2.13, -1.57, 17.59], [-6.05, -4.47, 18.08], [-4.74, -1.99, 18.37], [-7.19, 1.33, 18.37], [-0.68, -0.5, 18.68], [-5.04, -3.73, 19.78], [-4.88, 3.03, 20.09], [-2.43, -0.29, 20.09], [-6.8, -5.03, 20.37], [-7.49, 2.61, 20.86], [-2.29, -1.69, 20.88], [-6.66, -4.92, 21.99], [-5.35, -3.96, 22.0], [-2.17, -1.6, 22.5], [-6.34, 0.9, 22.79], [-4.92, -1.06, 22.77], [-3.9, -2.88, 23.1], [-1.17, -0.86, 24.18], [-8.08, 0.66, 24.51], [-5.64, -2.66, 24.49], [-2.96, -2.07, 24.89], [-6.8, -5.03, 25.14], [-9.38, 1.21, 25.29], [-2.76, -2.03, 26.53], [-5.29, 4.16, 26.48], [-5.45, -3.99, 26.89], [-3.86, -1.26, 27.45], [-6.5, 1.78, 27.16], [-7.09, -5.14, 27.26], [-6.28, 1.88, 46.44], [-2.89, -1.31, 47.03], [-3.96, -0.91, 45.04], [-4.74, 1.27, 44.91], [-5.94, 1.75, 42.98], [-7.79, 0.4, 43.03], [-3.98, -0.9, 41.07], [-4.75, 1.27, 41.07], [-5.93, 1.74, 39.14], [-2.8, -1.36, 39.14], [-3.98, -0.9, 37.2], [-4.75, 1.27, 37.2], [-5.93, 1.74, 35.27], [-7.77, 0.39, 35.27], [-3.97, -0.95, 33.31], [-4.69, 1.23, 33.39], [-5.79, 1.66, 31.44], [-7.77, 0.49, 31.41], [-3.93, -1.14, 29.58], [-4.57, 1.1, 29.58], [-1.3, 0.13, 46.44], [-1.82, 2.2, 47.03], [-2.89, 2.6, 45.04], [-3.67, 4.78, 44.91], [-0.96, -0.01, 42.98], [-2.82, -1.35, 43.03], [-2.9, 2.61, 41.07], [-3.67, 4.79, 41.07], [-0.95, -0.02, 39.14], [-1.72, 2.15, 39.14], [-2.9, 2.61, 37.2], [-3.67, 4.79, 37.2], [-0.95, -0.02, 35.27], [-2.8, -1.36, 35.27], [-2.85, 2.61, 33.26], [-3.67, 4.78, 33.36], [-1.03, 0.11, 31.52], [-2.69, -1.47, 31.43], [-3.04, 2.4, 28.46], [-3.72, 4.72, 29.65], [-7.35, -1.63, 46.44], [-7.87, 0.45, 47.03], [-8.94, 0.85, 45.04], [-5.82, -2.25, 44.91], [-7.01, -1.77, 42.98], [-1.74, 2.16, 43.03], [-8.95, 0.86, 41.07], [-5.82, -2.24, 41.07], [-7.0, -1.78, 39.14], [-7.77, 0.39, 39.14], [-8.95, 0.86, 37.2], [-5.82, -2.24, 37.2], [-7.0, -1.78, 35.27], [-1.72, 2.15, 35.27], [-8.98, 0.89, 33.36], [-5.86, -2.22, 33.32], [-7.14, -1.74, 31.41], [-1.83, 2.2, 31.26], [-9.32, 1.11, 29.88], [-6.01, -2.05, 29.44]], "relaxed_positions_A": [[-8.14, -1.94, 6.9], [-9.51, -0.5, 6.73], [-7.16, -3.67, 6.73], [-2.64, 2.13, 7.19], [-6.58, -0.79, 7.55], [-5.23, 0.2, 7.47], [-2.56, 2.19, 8.77], [-8.35, -2.1, 8.91], [-5.11, 0.3, 9.15], [-3.82, 2.77, 9.58], [-2.38, 0.81, 9.58], [-6.82, -0.97, 9.86], [-4.12, 1.03, 10.94], [-7.16, -2.73, 11.29], [-8.61, -0.78, 11.29], [-5.86, -0.26, 11.55], [-2.65, 2.11, 12.04], [-8.47, -2.19, 12.06], [-5.72, -0.15, 13.16], [-4.41, 0.81, 13.18], [-8.34, -2.09, 13.67], [-1.51, 0.39, 13.96], [-3.97, 3.71, 13.96], [-2.96, 1.89, 14.27], [-7.33, -1.35, 15.37], [-3.27, 0.15, 15.67], [-4.71, 2.1, 15.67], [-1.96, 2.63, 15.96], [-5.88, -0.27, 16.45], [-4.58, 0.69, 16.47], [-8.94, -2.54, 17.57], [-7.64, -1.57, 17.59], [-4.44, 0.8, 18.08], [-3.12, 3.28, 18.37], [-1.68, 1.33, 18.37], [-6.19, -0.5, 18.68], [-3.43, 1.54, 19.78], [-6.5, -2.24, 20.09], [-7.94, -0.29, 20.09], [-5.18, 0.24, 20.37], [-1.98, 2.61, 20.86], [-7.8, -1.69, 20.88], [-5.04, 0.35, 21.99], [-3.74, 1.31, 22.0], [-7.67, -1.59, 22.5], [-0.85, 0.88, 22.75], [-3.3, 4.2, 22.76], [-2.28, 2.39, 23.09], [-6.67, -0.87, 24.18], [-2.57, 0.67, 24.5], [-4.07, 2.59, 24.44], [-8.39, -2.17, 24.84], [-5.15, 0.18, 25.22], [-3.89, 1.21, 25.27], [-8.28, -2.05, 26.47], [-6.96, -1.08, 26.48], [-3.81, 1.36, 26.86], [-9.58, -1.42, 27.19], [-8.19, -3.44, 27.32], [-5.49, 0.09, 27.33], [-6.52, 3.33, 6.9], [-3.99, -0.5, 6.73], [-5.54, 1.6, 6.73], [-8.15, 2.13, 7.19], [-1.06, -0.79, 7.55], [-10.75, 0.2, 7.47], [-4.17, -3.08, 8.77], [-2.84, -2.1, 8.91], [-6.72, -4.97, 9.15], [-5.44, -2.5, 9.58], [-7.89, 0.81, 9.58], [-1.31, -0.97, 9.86], [-5.74, -4.24, 10.94], [-5.55, 2.54, 11.29], [-3.1, -0.78, 11.29], [-0.35, -0.26, 11.55], [-8.17, 2.11, 12.04], [-2.96, -2.19, 12.06], [-4.11, 5.12, 13.16], [-6.03, -4.46, 13.18], [-2.82, -2.09, 13.67], [-7.02, 0.39, 13.96], [-5.58, -1.56, 13.96], [-4.58, -3.38, 14.27], [-1.82, -1.35, 15.37], [-8.78, 0.15, 15.67], [-6.33, -3.17, 15.67], [-3.57, -2.64, 15.96], [-4.27, 5.0, 16.45], [-6.19, -4.58, 16.47], [-3.43, -2.54, 17.57], [-2.13, -1.57, 17.59], [-6.05, -4.47, 18.08], [-4.74, -1.99, 18.37], [-7.19, 1.33, 18.37], [-0.68, -0.5, 18.68], [-5.04, -3.73, 19.78], [-4.88, 3.03, 20.09], [-2.43, -0.29, 20.09], [-6.8, -5.03, 20.37], [-7.49, 2.61, 20.86], [-2.29, -1.69, 20.88], [-6.66, -4.92, 21.99], [-5.35, -3.96, 22.0], [-2.16, -1.6, 22.5], [-6.34, 0.89, 22.79], [-4.91, -1.07, 22.77], [-3.9, -2.88, 23.11], [-1.17, -0.86, 24.18], [-8.08, 0.65, 24.51], [-5.64, -2.66, 24.49], [-2.96, -2.08, 24.88], [-6.81, -5.02, 25.13], [-9.39, 1.21, 25.29], [-2.77, -2.03, 26.53], [-5.29, 4.16, 26.48], [-5.46, -3.98, 26.89], [-3.87, -1.25, 27.44], [-6.5, 1.78, 27.16], [-7.09, -5.14, 27.27], [-6.27, 1.89, 46.45], [-2.88, -1.31, 47.05], [-3.96, -0.91, 45.05], [-4.74, 1.27, 44.92], [-5.93, 1.75, 42.99], [-7.78, 0.41, 43.05], [-3.97, -0.9, 41.09], [-4.74, 1.28, 41.09], [-5.92, 1.74, 39.16], [-2.79, -1.36, 39.16], [-3.97, -0.9, 37.22], [-4.74, 1.28, 37.22], [-5.92, 1.74, 35.29], [-7.77, 0.4, 35.29], [-3.97, -0.95, 33.34], [-4.68, 1.24, 33.4], [-5.79, 1.66, 31.46], [-7.77, 0.49, 31.42], [-3.94, -1.12, 29.62], [-4.57, 1.11, 29.58], [-1.3, 0.13, 46.45], [-1.81, 2.21, 47.05], [-2.88, 2.61, 45.05], [-3.66, 4.79, 44.92], [-0.96, -0.01, 42.99], [-2.81, -1.35, 43.05], [-2.9, 2.62, 41.09], [-3.67, 4.79, 41.09], [-0.95, -0.02, 39.16], [-1.72, 2.15, 39.16], [-2.9, 2.62, 37.22], [-3.67, 4.79, 37.22], [-0.95, -0.02, 35.29], [-2.79, -1.36, 35.29], [-2.84, 2.62, 33.28], [-3.66, 4.79, 33.37], [-1.02, 0.12, 31.53], [-2.69, -1.46, 31.45], [-3.0, 2.36, 28.45], [-3.71, 4.72, 29.66], [-7.35, -1.63, 46.45], [-7.86, 0.45, 47.05], [-8.93, 0.85, 45.05], [-5.81, -2.24, 44.92], [-7.01, -1.76, 42.99], [-1.74, 2.16, 43.05], [-8.95, 0.86, 41.09], [-5.82, -2.24, 41.09], [-7.0, -1.77, 39.16], [-7.77, 0.4, 39.16], [-8.95, 0.86, 37.22], [-5.82, -2.24, 37.22], [-7.0, -1.77, 35.29], [-1.72, 2.15, 35.29], [-8.97, 0.9, 33.38], [-5.86, -2.21, 33.32], [-7.13, -1.74, 31.42], [-1.83, 2.2, 31.27], [-9.3, 1.12, 29.86], [-6.02, -2.04, 29.43]], "largest_force_eV_per_A": 0.066}, "run_times": ["structure search with the learned potential PET-MAD and D3 (180 atoms): 385 s on 16 vCPUs (AMD EPYC).", "r²SCAN+rVV10 potentials and edges of a bulk crystal in our DFT code, 2 runs (2 to 12 atoms): 4 to 7 s each on 16 vCPUs (AMD EPYC).", "HSE06 band edges of a bulk crystal in our DFT code, 2 runs (2 to 12 atoms): 9 to 29 s each on 16 vCPUs (Intel Xeon).", "r²SCAN+rVV10 relaxation of a slab in our DFT code, 3 runs (60 to 180 atoms): 24 to 421 s each on 16 vCPUs (AMD EPYC).", "r²SCAN+rVV10 single point of a slab in our DFT code, 3 runs (60 to 180 atoms): 30 to 255 s each on 16 vCPUs (AMD EPYC)."]}